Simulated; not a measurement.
{"property": "how strain changes a point defect's energies", "host": "rock-salt MgO", "formula": "MgO", "defect": "an interstitial H", "symbol": "H_i", "method": "Plane-wave PAW DFT, in a supercell of 160 sites with one k-point away from Γ, Gaussian smearing of 0.01 eV and no symmetry, at 0 K and without vibrations, dispersion or spin–orbit coupling. Each charge starts from its own lowest site, structure and spin, which a search of many sites, rebonded shapes and random moves had found in r²SCAN and HSE06, without strain and with an older build. HSE06 relaxed the atoms to 0.005 eV/Å without strain, and to 0.01 at each strain of the series. DD-r²SCAN and r²SCAN each moved the atoms again, without strain. Each method has its own lattice and elastic constants, and its cutoff's middle is 510 eV in HSE06, 570 eV in DD-r²SCAN and 570 eV in r²SCAN. DD-r²SCAN is a dielectric-dependent global hybrid on r²SCAN, whose 33.3% of exact exchange is the inverse of r²SCAN's optical permittivity. G₀W₀ gives only the slope of the host's gap, on r²SCAN's orbitals and lattice and among 6×6×6 k-points. Each relaxed cell was searched for lower electronic states. A strained one starts from the unstrained structure and magnetic order, so another form may come lower under strain. Dipoles come from the stress less the perfect supercell's, averaged over the defect's own symmetry. Charged formation energies have Kumagai and Oba's correction, with r²SCAN's static permittivity and its slope in the strain. Their dipoles take the band edge's own slope, in place of the program's estimated offset.", "known_error": "Against measurements, and as a share of their mean size, HSE06 missed the volumes of 12 dopants in Si, Ge, GaAs and diamond by 20% on average, the pressure shifts of 16 levels in Si, Ge, GaAs and InP by 19%, and the traceless dipoles of 6 defects in Si and diamond by 26%, with every clear sign right. Most of those levels' shifts are largely the band's own. No other host was checked, and so no oxide or nitride.", "definitions": "Strain and stress are positive in tension. The conventional cell's a lies along x and its b in the plane of x and y, and tensors are listed as xx, yy, zz, yz, xz and xy. The elastic dipole is minus the formation energy's slope in the strain, with the atoms' chemical potentials fixed. The relaxation volume is that energy's slope in the pressure, where 1 Å³ is 6.24 meV/GPa. It's the crystal's change of volume at a fixed number of sites. An atom's listed neighbours are only its nearest, and may leave out bonds that are over about a tenth longer. A charged defect's values depend on where its electrons go, and have the Fermi level tied to the valence band's top unless they name the conduction band. Where a strain splits either edge, dipoles and slopes take its mean, while the series takes the highest valence state and the lowest conduction one. Under biaxial strain the crystal is a film on the named plane with a free face, and under uniaxial stress a bar along the named direction with free sides, both by linear elasticity. Slopes are for the printed orientation under each equivalent plane or direction. The series takes at each sign the one that lowers the energy most, as if the defect could turn. Each charge is oriented and turned by itself, so the difference of two charges' printed slopes needn't be a level's.", "notes": [], "host_crystal": {"space_group": "Fm-3m", "a_b_c_Å": {"HSE06": [4.202, 4.202, 4.202], "DD-r²SCAN": [4.166, 4.166, 4.166], "r²SCAN": [4.204, 4.204, 4.204]}, "volume_per_atom_Å3": {"HSE06": 9.27, "DD-r²SCAN": 9.04, "r²SCAN": 9.29}, "bulk_modulus_GPa": {"HSE06": 167, "DD-r²SCAN": 181, "r²SCAN": 167}, "elastic_constants_in_HSE06_GPa": {"C11": 306, "C12": 97, "C44": 155}, "band_gap_eV": {"HSE06": 6.55, "DD-r²SCAN": 8.94, "r²SCAN": 5.69}, "gap_under_pressure_meV_per_GPa": {"HSE06": 64.5, "DD-r²SCAN": 64.7, "r²SCAN": 61.2, "G₀W₀": 73.0}, "dipole_to_add_per_unit_charge_for_the_conduction_band_in_HSE06_eV": [10.8, 10.8, 10.8, 0.0, 0.0, 0.0]}, "states": [{"charge": 1, "net_spin_μB": 0, "structure_in_HSE06": {"point_group_within_0.1_Å": "3m", "in_words": "One H lies between the sites, with 1 O at 0.97 Å.", "nearest_atoms_Å": ["H 0.00 0.00 0.00", "O 0.56 0.56 0.56"]}, "Bader_charges_and_volumes_in_HSE06": "H +0.51 e and 1.5 Å³; the perfect host's Mg +1.74 e and 4.5 Å³; the perfect host's O -1.74 e and 14.1 Å³", "elastic_dipole_eV": {"HSE06": [5.0, 5.0, 5.0, -1.8, -1.8, -1.8], "DD-r²SCAN": [5.0, 5.0, 5.0, -1.8, -1.8, -1.8], "r²SCAN": [5.1, 5.1, 5.1, -1.8, -1.8, -1.8]}, "relaxation_volume_Å3": {"HSE06": 4.8, "DD-r²SCAN": 4.5, "r²SCAN": 4.9}, "relaxation_volume_with_the_Fermi_level_at_the_conduction_band_Å3": {"HSE06": 15.1, "DD-r²SCAN": 14.8, "r²SCAN": 14.7}, "slopes_of_the_formation_energy": {"meV_per_%_of_biaxial_strain": {"(0 0 1), (0 1 0), (1 0 0)": {"HSE06": -68, "DD-r²SCAN": -71, "r²SCAN": -71}}, "meV_per_%_of_strain_under_uniaxial_stress": {"[1 1 0], [0 1 1], [1 0 1]": {"HSE06": -13, "DD-r²SCAN": -14, "r²SCAN": -15}, "[1 -1 0], [1 0 -1], [0 1 -1]": {"HSE06": -51, "DD-r²SCAN": -53, "r²SCAN": -52}}}}, {"charge": -1, "net_spin_μB": 0, "structure_in_HSE06": {"point_group_within_0.1_Å": "-43m", "in_words": "One H lies between the sites, with 4 Mg at 1.77 Å and 4 O at 2.09 Å.", "nearest_atoms_Å": ["H 0.00 0.00 0.00", "Mg 1.02 -1.02 1.02", "Mg -1.02 -1.02 -1.02", "Mg 1.02 1.02 -1.02", "Mg -1.02 1.02 1.02", "O -1.21 1.21 -1.21", "O -1.21 -1.21 1.21", "O 1.21 1.21 1.21", "O 1.21 -1.20 -1.21"]}, "Bader_charges_and_volumes_in_HSE06": "H -0.81 e and 5.4 Å³", "elastic_dipole_eV": {"HSE06": [11.8, 11.8, 11.8, 0.0, 0.0, 0.0], "DD-r²SCAN": [12.4, 12.4, 12.4, 0.0, 0.0, 0.0], "r²SCAN": [11.6, 11.6, 11.6, 0.0, 0.0, 0.0]}, "relaxation_volume_Å3": {"HSE06": 11.3, "DD-r²SCAN": 11.0, "r²SCAN": 11.1}, "relaxation_volume_with_the_Fermi_level_at_the_conduction_band_Å3": {"HSE06": 1.0, "DD-r²SCAN": 0.6, "r²SCAN": 1.3}, "slopes_of_the_formation_energy": {"meV_per_%_of_biaxial_strain": {"(0 0 1), (0 1 0), (1 0 0)": {"HSE06": -161, "DD-r²SCAN": -173, "r²SCAN": -161}}, "meV_per_%_of_strain_under_uniaxial_stress": {"[1 1 0], [1 -1 0], [1 0 -1], [0 1 1], [1 0 1], [0 1 -1]": {"HSE06": -77, "DD-r²SCAN": -81, "r²SCAN": -76}}}}], "levels": [{"transition": "(+1/-1)", "above_the_valence_band_eV": {"HSE06": 4.84, "DD-r²SCAN": 6.05, "r²SCAN": 4.02}, "growth_of_its_distance_from_the_valence_band_meV_per_GPa": {"HSE06": 20, "DD-r²SCAN": 20, "r²SCAN": 19}, "growth_of_its_distance_from_the_conduction_band_meV_per_GPa": {"HSE06": 44, "DD-r²SCAN": 44, "r²SCAN": 42}}], "agreement_of_the_methods": "Each of the defect's volumes and slopes has 3 methods. Of the 11 that aren't close to zero, they agree on every sign, and their range is a median 6% of the largest size. They agree on the order of the charges' volumes.", "series_in_HSE06": {"hydrostatic_pressure": {"volume_change_%": [-1.5, 0.0, 1.5], "pressure_GPa": [2.59, 0.0, -2.42], "band_gap_eV": [6.718, 6.554, 6.395], "charge_+1": {"change_in_formation_energy_meV": [75, 0, -74], "the_same_at_the_conduction_band_meV": [239, 0, -233], "mean_distance_from_H_to_its_1_nearest_O_Å": [0.967, 0.967, 0.967]}, "charge_-1": {"change_in_formation_energy_meV": [178, 0, -175], "mean_distance_from_H_to_its_4_nearest_Mg_Å": [1.756, 1.767, 1.779]}, "(+1/-1)_above_the_valence_band_eV": [4.892, 4.841, 4.79]}, "biaxial_strain_on_(0 0 1)_unless_another_is_named": {"strain_%": [-2.0, -1.0, 0.0, 1.0, 2.0], "stress_GPa": [-7.76, -3.63, 0.0, 3.2, 6.02], "volume_change_per_unit_strain": 1.36, "band_gap_eV": [6.792, 6.671, 6.554, 6.392, 6.232], "rise_of_the_valence_top_beyond_its_mean_slope_meV": [51, 29, 0, 15, 28], "charge_+1": {"change_in_formation_energy_meV": [174, 93, 0, -56, -122], "the_same_at_the_conduction_band_meV": [412, 210, 0, -219, -444], "mean_distance_from_H_to_its_1_nearest_O_Å": [0.967, 0.967, 0.967, 0.967, 0.967]}, "charge_-1": {"change_in_formation_energy_meV": [202, 116, 0, -190, -403], "mean_distance_from_H_to_its_4_nearest_Mg_Å": [1.756, 1.759, 1.767, 1.779, 1.794]}, "(+1/-1)_above_the_valence_band_eV": [4.855, 4.852, 4.841, 4.774, 4.701]}, "uniaxial_stress_along_[1 1 0]_unless_another_is_named": {"strain_%": [-1.0, 0.0, 1.0], "stress_GPa": [-3.36, 0.0, 3.15], "volume_change_per_unit_strain": 0.65, "band_gap_eV": [6.59, 6.554, 6.438], "rise_of_the_valence_top_beyond_its_mean_slope_meV": [33, 0, 45], "charge_+1": {"direction": ["[1 1 0]", null, "[1 -1 0]"], "change_in_formation_energy_meV": [45, 0, -10], "the_same_at_the_conduction_band_meV": [81, 0, -126], "mean_distance_from_H_to_its_1_nearest_O_Å": [0.967, 0.967, 0.967]}, "charge_-1": {"change_in_formation_energy_meV": [39, 0, -126], "mean_distance_from_H_to_its_4_nearest_Mg_Å": [1.763, 1.767, 1.773]}, "(+1/-1)_above_the_valence_band_eV": [4.838, 4.841, 4.783]}}, "run_times": ["HSE06 relaxation and search for lower states of the perfect supercell, in the DFT code (160 atoms): 27 s on one H100.", "HSE06 relaxation and search for lower states, in the DFT code, 2 runs (161 atoms): 27 to 46 s each on one H200.", "HSE06 relaxations and searches for lower states under strain of the perfect supercell, in the DFT code (160 atoms): 40 s on one H100.", "HSE06 relaxations and searches for lower states under strain of the perfect supercell, in the DFT code, 3 runs (160 atoms): 38 to 82 s each on one H200.", "HSE06 relaxations and searches for lower states under strain, in the DFT code, 2 runs (161 atoms): 163 to 169 s each on one H200.", "DD-r²SCAN relaxation and search for lower states of the perfect supercell, in the DFT code (160 atoms): 33 s on one H200.", "DD-r²SCAN relaxation and search for lower states, in the DFT code, 2 runs (161 atoms): 39 to 45 s each on one H200.", "r²SCAN relaxation and search for lower states of the perfect supercell, in the DFT code (160 atoms): 104 s on 8 vCPUs (AMD EPYC).", "r²SCAN relaxation and search for lower states, in the DFT code, 2 runs (161 atoms): 96 to 99 s each on 8 vCPUs (AMD EPYC)."]}